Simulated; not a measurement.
{"series": "Adsorption of the hydrides of Si, P, S and Cl on α-cristobalite SiO₂(101) with 4.9 Si–CH₃ per nm²", "what_changes": "the element", "about": "These values are gathered from the members' own records, and the series may have further members that aren't given here. A pair of members is compared in the methods that have both. The methods disagree on it if two put it in opposite orders, each by more than any stated margin, and it's otherwise too close to tell if one is within that margin. Signs are counted likewise. A percentage is null where the mean size is within the margin. Agreement between methods doesn't show that they're right.", "quantities": [{"quantity": "adsorption energy, in eV", "methods_and_checks": ["Plane-wave PAW DFT, with one adsorbate in a periodic slab's cell. A learned potential proposed the poses, r²SCAN+rVV10 relaxed the best, and the other functionals took its lowest structure, which they relaxed again on metals and left as it was elsewhere, so another form may be lower in them. Each value is for the lowest structure found in which the adsorbate stays whole, counted from the clean slab and the free adsorbate, and is negative for binding. A member that reacted in every start, or in effect in its lowest structure, is missing. Reactions weren't searched for and no barrier was calculated, so a member with no remark on a lower product may be only metastable too. Members can also differ in their cell, as each one's coverage shows, and unlike surfaces in their slab's thickness and in how fully they're ended."], "members": [{"member": "SiH4", "note": "0.6 per nm²; no bond to the surface; its class is unchecked against measurements", "r²SCAN+rVV10": -0.16, "rev-vdW-DF2": -0.15, "RPBE-D3": -0.19, "HSE06-D3": -0.22, "ωB97M-V": -0.2}, {"member": "PH3", "note": "0.6 per nm²; no bond to the surface; its class is unchecked against measurements", "r²SCAN+rVV10": -0.18, "rev-vdW-DF2": -0.17, "RPBE-D3": -0.21, "HSE06-D3": -0.23, "ωB97M-V": -0.19}, {"member": "H2S", "note": "0.6 per nm²; hydrogen-bonded; its class is unchecked against measurements", "r²SCAN+rVV10": -0.23, "rev-vdW-DF2": -0.21, "RPBE-D3": -0.26, "HSE06-D3": -0.27, "ωB97M-V": -0.23}, {"member": "HCl", "note": "0.6 per nm²; hydrogen-bonded; its class is unchecked against measurements", "r²SCAN+rVV10": -0.33, "rev-vdW-DF2": -0.31, "RPBE-D3": -0.32, "HSE06-D3": -0.34, "ωB97M-V": -0.3}], "agreement": {"margin": 0.05, "all methods": {"on_each_member's_sign": {"agree": 4, "disagree": 0}, "on_each_pair's_order": {"agree": 3, "disagree": 0, "too_close_to_tell": 3}}, "rev-vdW-DF2 against r²SCAN+rVV10": {"on_each_member's_sign": {"agree": 4, "disagree": 0}, "on_each_pair's_order": {"agree": 4, "disagree": 0, "too_close_to_tell": 2}, "mean_difference": 0.015, "mean_absolute_difference_as_percent_of_the_mean_size": 6.7, "mean_absolute_difference_in_changes_between_members_as_percent_of_their_mean_size": 7.1}, "RPBE-D3 against r²SCAN+rVV10": {"on_each_member's_sign": {"agree": 4, "disagree": 0}, "on_each_pair's_order": {"agree": 4, "disagree": 0, "too_close_to_tell": 2}, "mean_difference": -0.02, "mean_absolute_difference_as_percent_of_the_mean_size": 11.1, "mean_absolute_difference_in_changes_between_members_as_percent_of_their_mean_size": 21.4}, "HSE06-D3 against r²SCAN+rVV10": {"on_each_member's_sign": {"agree": 4, "disagree": 0}, "on_each_pair's_order": {"agree": 3, "disagree": 0, "too_close_to_tell": 3}, "mean_difference": -0.04, "mean_absolute_difference_as_percent_of_the_mean_size": 17.8, "mean_absolute_difference_in_changes_between_members_as_percent_of_their_mean_size": 28.6}, "ωB97M-V against r²SCAN+rVV10": {"on_each_member's_sign": {"agree": 4, "disagree": 0}, "on_each_pair's_order": {"agree": 3, "disagree": 0, "too_close_to_tell": 3}, "mean_difference": -0.005, "mean_absolute_difference_as_percent_of_the_mean_size": 8.9, "mean_absolute_difference_in_changes_between_members_as_percent_of_their_mean_size": 39.3}}}]}